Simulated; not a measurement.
{"property": "energy of slip along a plane", "host": "V", "host_structure": "bcc", "slip": "slip by 1/2[1 -1 1] on (1 1 0)", "condition": "−3% of normal strain", "series": ["The slip by 1/2[1 -1 1] on (1 1 0) in bcc V, by normal strain"], "definition": "It's the generalised stacking-fault energy: the excess over the perfect crystal, for each unit of area, as the crystal above a plane slips on that below. Its highest value is the unstable fault energy, and isn't a dislocation's Peierls barrier. On the straight path the atoms and the cell relax only along the normal. Its second half mirrors its first. No atom relaxes along the vector, and the plane keeps its smallest cell, so a lower route may exist. The strain lies along the normal, with the plane's lattice held. Every functional's energy is at r²SCAN's constant normal stress, and counts the work done against that, which is most of the strain's effect, so their agreement on it says little.", "method": "r²SCAN, with plane waves and PAW, in a leaning periodic cell of 11 atoms with no vacuum, and one slip plane in its 23 Å. The learned potential PET-MAD mapped 99 shifts, up to 0.9 Å to either side of the straight path, in the unstrained neutral crystal. It found no route over 4% lower, and r²SCAN's top fell by under 2% when it was shaken and freed sideways. The plane waves faded out smoothly about a cutoff of 390 eV, with Gaussian smearing of 0.2 eV, and energies are taken to zero width. It was relaxed on 18×18×2 (generalised) k-points, and its energy is on 33×33×4 (generalised). The DFT code's search for lower electronic states ran on each final structure, and included magnetic ones. PBEsol, RPBE and LDA repeated the highest points as single points on r²SCAN's structures, at 360, 360 and 360 eV. The structures were scaled by 0.992 for PBEsol, 1.013 for RPBE and 0.981 for LDA, which brings the pure host to that functional's own volume. There is no spin–orbit coupling, and no vibration or temperature. Neighbours are listed out to 3.15 Å, or to 1.22 times the nearest one's distance if that is more.", "known_errors": "The energy of slip hasn't been checked against measurements. Cells half as long again moved six curves' tops by 0.3% on average. A search on a wider grid, with about four times the points, found no lower unbroken path for any of 20 curves drawn at random. The effect of strain or of carriers hasn't been checked against measurements.", "geometry_r2SCAN": {"vector_in_the_printed_cells_ang": [0.861, -2.436, 0.0], "its_length_ang": 2.583, "gap_between_the_atomic_planes_ang": 2.046}, "straight_path": {"highest_energy_mJ_per_m2": {"r2SCAN": 815, "PBEsol": 840, "RPBE": 768, "LDA": 850}, "agreement": "The methods agree on the sign. They span 82, or 10% of their mean size.", "its_share_of_the_vector": 0.5, "steepest_slope_r2SCAN_GPa": 9.92, "curve_r2SCAN": {"share_of_the_vector": [0.1, 0.2, 0.3, 0.4, 0.5], "energy_mJ_per_m2": [94.5, 299, 550, 745, 815], "restoring_stress_GPa": [6.82, 9.66, 9.1, 5.21, 0.0], "expansion_along_the_normal_ang": [0.01, 0.04, 0.1, 0.14, 0.16], "shortest_distance_across_the_plane_ang": ["V–V 2.47", "V–V 2.46", "V–V 2.48", "V–V 2.51", "V–V 2.54"]}, "at_the_highest_point_r2SCAN": {"on_the_coarser_mesh_mJ_per_m2": 811, "nearest_inequivalent_atoms": [{"element": "V", "height_ang": -5.19, "neighbours_ang": "2 V at 2.520, 2 V at 2.537, 4 V at 2.583, 2 V at 2.928, 2 V at 2.943, 2 V at 2.983", "bader_charge_e": 0.01}, {"element": "V", "height_ang": -3.16, "neighbours_ang": "2 V at 2.520, 2 V at 2.547, 4 V at 2.583, 2 V at 2.928, 2 V at 2.951, 2 V at 2.983", "bader_charge_e": 0.02}, {"element": "V", "height_ang": -1.09, "neighbours_ang": "2 V at 2.542, 2 V at 2.547, 4 V at 2.583, 2 V at 2.951, 2 V at 2.983", "bader_charge_e": -0.03}], "cell_ang": [[2.583, 0.0, 0.0], [-0.861, 2.436, 0.0], [-1.292, 0.0, 22.664]], "atoms_ang": ["V 0.861 1.218 0.938", "V 0.000 0.000 2.981", "V 0.861 1.218 5.033", "V 0.000 0.000 7.064", "V 0.861 1.218 9.128", "V -0.431 1.218 11.318", "V 1.292 0.000 13.382", "V -0.431 1.218 15.413", "V 1.292 0.000 17.465", "V -0.431 1.218 19.508", "V 1.292 0.000 21.555"]}}, "perfect_crystal_r2SCAN": {"space_group": "Im-3m (229)", "unstrained_cell_to_which_the_indices_refer": {"a_ang": 2.983, "b_ang": 2.983, "c_ang": 2.983, "alpha": 90.0, "beta": 90.0, "gamma": 90.0}, "bulk_modulus_at_fixed_shape_and_sites_GPa": 193, "stress_xx_yy_zz_GPa_tension_positive": [-6.0, -5.5, -7.2], "atoms": [{"element": "V", "neighbours_ang": "4 V at 2.532, 4 V at 2.583, 4 V at 2.939, 2 V at 2.983", "bader_charge_e": 0.0}]}, "run_times": ["r²SCAN relaxation of the perfect crystal, in the DFT code (1 atoms): 14 s on 8 vCPUs (AMD EPYC).", "a search of paths of slip on the learned potential PET-MAD (6 atoms): 30 s on 16 vCPUs (AMD EPYC).", "r²SCAN single points of the perfect crystal, in the DFT code (11 atoms): 655 s on 8 vCPUs (Intel Xeon).", "r²SCAN relaxations and single points along a slip, in the DFT code, 2 runs (11 atoms): 1,467 to 3,431 s each on 16 vCPUs (Intel Xeon, Intel Xeon 6975P-C).", "PBEsol search for the perfect crystal's volume, in the DFT code (1 atoms): 6 s on 8 vCPUs (AMD EPYC).", "PBEsol single points on r²SCAN's structures, in the DFT code (11 atoms): 114 s on 16 vCPUs (AMD EPYC).", "RPBE search for the perfect crystal's volume, in the DFT code (1 atoms): 12 s on 8 vCPUs (Intel Xeon).", "RPBE single points on r²SCAN's structures, in the DFT code (11 atoms): 441 s on 16 vCPUs (Intel Xeon).", "LDA search for the perfect crystal's volume, in the DFT code (1 atoms): 6 s on 8 vCPUs (AMD EPYC).", "LDA single points on r²SCAN's structures, in the DFT code (11 atoms): 190 s on 16 vCPUs (Intel Xeon 6975P-C)."]}